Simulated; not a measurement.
{"series": "The 180° wall on (010), with the tetragonal pattern reversed and the polar layers in register, which is locally Pbca, moving so that the threefold oxygens pass through the cations' plane, into the next tetrahedron along c, in ZrO₂ with about 12% of its Zr replaced, in arrangement 1", "what_changes": "the guests", "about": "These values are gathered from the members' own records, and the series may have further members that aren't given here. A pair of members is compared in the methods that have both. The methods disagree on it if two put it in opposite orders, each by more than any stated margin, and it's otherwise too close to tell if one is within that margin. Signs are counted likewise. A percentage is null where the mean size is within the margin. Agreement between methods doesn't show that they're right.", "quantities": [{"quantity": "the wall's energy, in mJ/m²", "methods_and_checks": ["Plane-wave PAW DFT at 0 K in the DFT code. The structures are r²SCAN+rVV10's, and the other methods are single points on those, scaled to their own lattices. No directly measured wall energy was found to check these against."], "members": [{"member": "Ce", "r²SCAN+rVV10": -24.0, "r²SCAN": -12.0, "PBEsol": -17.0, "LDA": -26.0, "HSE06": 0.0}, {"member": "Ti", "r²SCAN+rVV10": -2.0, "r²SCAN": 12.0, "PBEsol": 1.0, "LDA": -12.0, "HSE06": 22.0}], "agreement": {"margin": 10.0, "all methods": {"on_each_member's_sign": {"agree": 0, "disagree": 1, "too_close_to_tell": 1}, "on_each_pair's_order": {"agree": 1, "disagree": 0}}, "r²SCAN against r²SCAN+rVV10": {"on_each_member's_sign": {"agree": 1, "disagree": 0, "too_close_to_tell": 1}, "on_each_pair's_order": {"agree": 1, "disagree": 0}, "mean_difference": 13.0, "mean_absolute_difference_as_percent_of_the_mean_size": 100.0, "mean_absolute_difference_in_changes_between_members_as_percent_of_their_mean_size": 9.1}, "PBEsol against r²SCAN+rVV10": {"on_each_member's_sign": {"agree": 1, "disagree": 0, "too_close_to_tell": 1}, "on_each_pair's_order": {"agree": 1, "disagree": 0}, "mean_difference": 5.0, "mean_absolute_difference_as_percent_of_the_mean_size": 38.5, "mean_absolute_difference_in_changes_between_members_as_percent_of_their_mean_size": 18.2}, "LDA against r²SCAN+rVV10": {"on_each_member's_sign": {"agree": 1, "disagree": 0, "too_close_to_tell": 1}, "on_each_pair's_order": {"agree": 1, "disagree": 0}, "mean_difference": -6.0, "mean_absolute_difference_as_percent_of_the_mean_size": 46.2, "mean_absolute_difference_in_changes_between_members_as_percent_of_their_mean_size": 36.4}, "HSE06 against r²SCAN+rVV10": {"on_each_member's_sign": {"agree": 0, "disagree": 0, "too_close_to_tell": 2}, "on_each_pair's_order": {"agree": 1, "disagree": 0}, "mean_difference": 24.0, "mean_absolute_difference_as_percent_of_the_mean_size": 184.6, "mean_absolute_difference_in_changes_between_members_as_percent_of_their_mean_size": 0.0}}}, {"quantity": "the mean barrier to one step of the wall, in mJ/m²", "methods_and_checks": ["Plane-wave PAW DFT at 0 K in the DFT code. The structures are r²SCAN+rVV10's, and the other methods are single points on those, scaled to their own lattices. These barriers are for a periodic cell, and none has been checked against a measurement. In AlN eight defects' effects on one changed by 100% of their mean size, on average, in a cell of twice the area."], "members": [{"member": "Ce", "r²SCAN+rVV10": 236.0, "r²SCAN": 244.0, "PBEsol": 235.0, "LDA": 254.0, "HSE06": 268.0}, {"member": "Ti", "r²SCAN+rVV10": 173.0, "r²SCAN": 183.0, "PBEsol": 170.0, "LDA": 180.0, "HSE06": 207.0}], "agreement": {"margin": 10.0, "all methods": {"on_each_member's_sign": {"agree": 2, "disagree": 0}, "on_each_pair's_order": {"agree": 1, "disagree": 0}}, "r²SCAN against r²SCAN+rVV10": {"on_each_member's_sign": {"agree": 2, "disagree": 0}, "on_each_pair's_order": {"agree": 1, "disagree": 0}, "mean_difference": 9.0, "mean_absolute_difference_as_percent_of_the_mean_size": 4.4, "mean_absolute_difference_in_changes_between_members_as_percent_of_their_mean_size": 3.2}, "PBEsol against r²SCAN+rVV10": {"on_each_member's_sign": {"agree": 2, "disagree": 0}, "on_each_pair's_order": {"agree": 1, "disagree": 0}, "mean_difference": -2.0, "mean_absolute_difference_as_percent_of_the_mean_size": 1.0, "mean_absolute_difference_in_changes_between_members_as_percent_of_their_mean_size": 3.2}, "LDA against r²SCAN+rVV10": {"on_each_member's_sign": {"agree": 2, "disagree": 0}, "on_each_pair's_order": {"agree": 1, "disagree": 0}, "mean_difference": 12.5, "mean_absolute_difference_as_percent_of_the_mean_size": 6.1, "mean_absolute_difference_in_changes_between_members_as_percent_of_their_mean_size": 17.5}, "HSE06 against r²SCAN+rVV10": {"on_each_member's_sign": {"agree": 2, "disagree": 0}, "on_each_pair's_order": {"agree": 1, "disagree": 0}, "mean_difference": 33.0, "mean_absolute_difference_as_percent_of_the_mean_size": 16.1, "mean_absolute_difference_in_changes_between_members_as_percent_of_their_mean_size": 3.2}}}]}